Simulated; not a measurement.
{"material": "Ia-3d Gd₃Ga₅O₁₂(110) on I4/mmm Ba₂ZnN₂(110)", "family": "junctions of semiconductors and insulators", "design": {"substrate": "Ba2ZnN2", "film": "Gd3Ga5O12", "fit": 1}, "method": "One abrupt interface between two stoichiometric slabs in vacuum, at 0 K, with the film strained to the substrate. Indices are on the axes of each space group's standard setting. Each crystal was relaxed beforehand in r²SCAN+rVV10 in VASP. The learned potential PET-MAD ranked its faces and endings, and with D3 chose the arrangement, and but for magnetic metals and some other magnets set the film's thinning and inner displacements and each slab's far face, which DFT holds as they are. r²SCAN+rVV10 in our DFT code (PAW, 480 eV, dipole correction) relaxed up to 6 Å on each side of the interface, and the same atoms of each slab alone, for up to three pairs of endings. The values are those of the pair with the highest work of separation less the cost of its two cuts, which is the potential's less what the bare slabs gain in DFT. Band edges are those of the unstrained bulk crystals in HSE06, plus any spin–orbit shift from r²SCAN in VASP, lined up by the atoms' potentials in each slab's middle, and followed to the interface along any field there.", "check_against_measurements": {"summary": "The valence offsets were compared with published measurements on 103 pairs, whatever face was measured, and the conduction offsets on 40, many of them derived from measured gaps. They were 0.91 and 0.93 eV off (root mean square). Half of the valence offsets were within 0.38 eV, but 19 missed by over 1 eV, and the worst by 3.9 eV. Sorted afterwards, those with a face that is said to be made neutral by a partly filled plane, or with a warning of a field, did no better than predicting no change, and those with a gap of over 6 eV were about 1.2 eV off. The work and the dipole are unchecked. About a fifth of the library was added after this comparison: most of its magnets, ordered alloys and semimetals, every crystal of over 24 atoms, and those with Pr, Nd or a noble gas.", "properties": {"valence offset": {"bar": "missed, with a mean error in a change of 0.92 eV, against a bar of 0.35 and 1.76 for predicting no change", "least_change_taken_as_resolved": "0.95 eV"}, "conduction offset": {"bar": "missed, with a mean error in a change of 0.70 eV, against a bar of 0.35 and 1.42 for predicting no change", "least_change_taken_as_resolved": "0.95 eV"}}}, "known_limit": "Where our DFT code holds a lanthanide's 4f shell in the core, it uses pslibrary's PAW files with an added f projector. That projector was set by agreement with VASP, so a repeat in VASP isn't wholly independent. Our DFT code often warns that a k-mesh, which is shifted off Γ, lacks the crystal's symmetry. For 107 bulk crystals with that warning, the HSE06 gaps were within 0.1 eV of VASP's. Its effect on the slabs is untested.", "warnings": ["The 4f electrons of Gd are held in the core, as for a trivalent atom, by pslibrary's PAW files with an added f projector that was set by agreement with VASP.", "Only those faces of Gd₃Ga₅O₁₂ that have small cells were tried, so it may have one of lower energy.", "Nothing tests how far the two crystals would react in time, or whether this interface could be grown. Other faces, endings or oxygen contents can give very different values."], "caution": "Some of these results are doubtful; see the notes after them.", "substrate": {"formula": "Ba2ZnN2", "space_group": "I4/mmm", "lattice_lengths_A": [4.146, 4.146, 12.914], "face": "(110)", "cells_in_the_ending": 1, "outer_planes_before_relaxing": "Ba₂ZnN₂, Ba₂ZnN₂ at 2.9 Å", "on_the_relaxed_bare_face": "each element's outermost atom lies at a depth of 0.0 Å for Ba, 0.0 Å for Zn and 0.1 Å for N", "hse06_gap_eV": 1.18, "r2scan_rvv10_gap_without_spin_orbit_coupling_eV": 0.67, "spin_orbit_coupling_included": true, "bare_ionisation_energy_eV": 3.3, "bare_electron_affinity_eV": 2.12}, "film": {"formula": "Gd3Ga5O12", "space_group": "Ia-3d", "lattice_lengths_A": [12.321, 12.321, 12.321], "face": "(110)", "cells_in_the_ending": 1, "outer_planes_before_relaxing": "O, GdGa at 0.4 Å, O₃ at 0.9 Å, Gd₂Ga₂O₄ at 1.6 Å (the cut goes through a plane of O₄, and leaves it partly filled, with O)", "on_the_relaxed_bare_face": "each element's outermost atom lies at a depth of 0.0 Å for O, 0.6 Å for Gd and 0.7 Å for Ga", "note": "The lattice lengths are the unstrained crystal's, and the bare levels the strained film's.", "hse06_gap_eV": 5.2, "r2scan_rvv10_gap_without_spin_orbit_coupling_eV": 4.09, "spin_orbit_coupling_included": true, "bare_ionisation_energy_eV": 6.72, "bare_electron_affinity_eV": 1.52}, "fit": "1 cell of Gd₃Ga₅O₁₂(110) on 3 of Ba₂ZnN₂(110), with [1-11] along [3-3-1], in 113.6 Å² and 320 atoms; the film is strained by +4.8% and +0.9% in the plane and −1.8% along its normal", "values": {"valence_offset_eV": -2.62, "conduction_offset_eV": 1.4, "work_of_separation_J_per_m2": 1.69, "shortest_distance_across_A": 1.95, "interface_dipole_eV": 0.81, "alignment": "straddling (type I), with the lower conduction edge in Ba₂ZnN₂ and the higher valence edge in Ba₂ZnN₂"}, "standard_errors": {}, "definitions": {"valence_offset_eV": "The film's valence edge less the substrate's.", "conduction_offset_eV": "The film's conduction edge less the substrate's.", "work_of_separation_J_per_m2": "The energy to part the interface into two relaxed slabs, with the film still strained.", "shortest_distance_across_A": "The shortest distance between an atom of the substrate and one of the film.", "interface_dipole_eV": "How far joining raises the film's levels against the substrate's, from where a common vacuum level puts them."}, "search": ["the learned potential PET-MAD, with D3's dispersion, relaxed 32 placings, and has a work of separation of 1.71 J/m² for this one", "Ba₂ZnN₂ ends, before relaxing and in one cell of its face, in Ba₂ZnN₂, Ba₂ZnN₂ at 2.9 Å", "Gd₃Ga₅O₁₂ ends, before relaxing and in one cell of its face, in O, GdGa at 0.4 Å, O₃ at 0.9 Å, Gd₂Ga₂O₄ at 1.6 Å (the cut goes through a plane of O₄, and leaves it partly filled, with O)", "the potential has no spin, and was given Y in place of Gd"], "other_endings": [], "bonding": "shortest distance across 1.95 Å (Ga–N, the film's atom first); contacts within 1.17 times their covalent radii and 0.7 Å of both atoms' shortest: Ga–N 2.6 per nm² at 1.95–2.00 Å, O–Zn 0.9 per nm² at 2.07 Å, Gd–N 2.6 per nm² at 2.31–2.50 Å, O–Ba 10.6 per nm² at 2.35–3.11 Å, Ga–Zn 1.8 per nm² at 2.48–2.65 Å, Ga–Ba 0.9 per nm² at 3.26 Å", "structure": {"cell_A": [[-8.795, -6.457, 0.0], [8.795, -6.457, 0.0], [0.0, 0.0, 57.6]], "symbols": "Ba Ba Zn N N Ba Ba Zn N N Ba Ba Zn N N Ba Ba Zn N N Ba Ba Zn N N Ba Ba Zn N N Ba Ba Zn N N Ba Ba Zn N N Ba Ba Zn N N Ba Ba Zn N N Ba Ba Zn N N Ba Ba Zn N N Ba Ba Zn N N Ba Ba Zn N N Ba Ba Zn N N Ba Ba Zn N N Ba Ba Zn N N Ba Ba Zn N N Ba Ba Zn N N Ba Ba Zn N N Ba Ba Zn N N Ba Ba Zn N N Ba Ba Zn N N Ba Ba Zn N N O Gd Ga O O O Gd Gd Ga Ga O O O O O O O O Ga Ga Ga Ga O O O O O O O O Gd Gd Ga Ga O O O O Gd Gd Ga Ga O O O O Gd Gd Ga Ga O O O O O O O O Ga Ga Ga Ga O O O O O O O O Gd Gd Ga Ga O O O O Gd Gd Ga Ga O O O O Gd Gd Ga Ga O O O O O O O O Ga Ga Ga Ga O O O O O O O O Gd Gd Ga Ga O O O O Gd Gd Ga Ga O O O O Gd Gd Ga Ga O O O O O O O O Ga Ga Ga Ga O O O O O O O O Gd Gd Ga Ga O O O O Gd Gd Ga Ga O O O O Gd Gd Ga Ga O O O O O O O O Ga Ga Ga Ga O O O O O O O O Gd Gd Ga Ga O O O Gd Ga O", "substrate_atoms": 120, "positions_from_the_learned_potential_A": [[0.0, -2.09, 6.96], [-2.93, -4.36, 6.96], [-0.01, -6.46, 6.99], [-0.0, -4.65, 7.1], [5.84, -8.28, 7.1], [5.86, -8.46, 9.87], [-0.0, -4.45, 9.87], [-2.94, -6.46, 9.78], [-2.94, -4.64, 9.78], [-0.01, -1.82, 9.78], [0.0, -2.01, 12.79], [-2.93, -4.45, 12.79], [0.0, -6.46, 12.79], [0.0, -4.63, 12.79], [5.86, -8.28, 12.79], [5.86, -8.46, 15.72], [-0.0, -4.45, 15.72], [-2.93, -6.46, 15.72], [-2.93, -4.63, 15.72], [0.0, -1.82, 15.72], [0.0, -2.01, 18.65], [-2.93, -4.45, 18.65], [0.0, -6.46, 18.65], [0.0, -4.63, 18.65], [5.86, -8.28, 18.65], [5.86, -8.46, 21.58], [-0.0, -4.45, 21.58], [-2.93, -6.46, 21.58], [-2.93, -4.63, 21.58], [0.0, -1.82, 21.58], [0.01, -2.1, 24.67], [-2.93, -4.47, 24.5], [-0.08, -6.4, 24.45], [-0.15, -4.6, 24.35], [5.76, -8.29, 24.59], [5.75, -8.48, 27.52], [-0.49, -4.34, 28.87], [-2.54, -7.33, 28.4], [-3.38, -5.77, 28.04], [-0.1, -1.57, 27.43], [-2.93, -8.55, 6.96], [2.93, -4.36, 6.96], [5.85, -6.46, 6.99], [5.86, -4.65, 7.1], [-5.89, -8.28, 7.1], [-5.87, -8.46, 9.87], [5.86, -4.45, 9.87], [2.93, -6.46, 9.78], [2.93, -4.64, 9.78], [-2.94, -8.28, 9.78], [-2.93, -8.46, 12.79], [2.93, -4.45, 12.79], [5.86, -6.46, 12.79], [5.86, -4.63, 12.79], [-5.86, -8.28, 12.79], [-5.86, -8.46, 15.72], [5.86, -4.45, 15.72], [2.93, -6.46, 15.72], [2.93, -4.63, 15.72], [-2.93, -8.28, 15.72], [-2.93, -8.46, 18.65], [2.93, -4.45, 18.65], [5.86, -6.46, 18.65], [5.86, -4.63, 18.65], [-5.86, -8.28, 18.65], [-5.86, -8.46, 21.58], [5.86, -4.45, 21.58], [2.93, -6.46, 21.58], [2.93, -4.63, 21.58], [-2.93, -8.28, 21.58], [-2.95, -8.48, 24.34], [2.85, -4.56, 24.53], [5.87, -6.46, 24.51], [5.94, -4.63, 24.4], [-5.78, -8.39, 24.86], [2.68, -2.56, 27.74], [5.8, -4.28, 27.17], [3.02, -6.68, 27.77], [3.3, -5.02, 27.02], [-1.65, -8.8, 29.05], [2.93, -8.55, 6.96], [0.0, -10.82, 6.96], [-5.87, -6.46, 6.99], [-5.87, -4.65, 7.1], [-0.02, -8.28, 7.1], [-0.0, -8.46, 9.87], [-5.86, -4.45, 9.87], [8.79, -6.46, 9.78], [-0.01, -11.09, 9.78], [2.92, -8.28, 9.78], [2.93, -8.46, 12.79], [-0.0, -10.91, 12.79], [-5.86, -6.46, 12.79], [-5.86, -4.63, 12.79], [-0.0, -8.28, 12.79], [0.0, -8.46, 15.72], [-5.86, -4.45, 15.72], [0.0, 0.0, 15.72], [0.0, -11.09, 15.72], [2.93, -8.28, 15.72], [2.93, -8.46, 18.65], [-0.0, -10.91, 18.65], [-5.86, -6.46, 18.65], [-5.86, -4.63, 18.65], [-0.0, -8.28, 18.65], [0.0, -8.46, 21.58], [-5.86, -4.45, 21.58], [0.0, 0.0, 21.58], [-0.0, -11.09, 21.58], [2.93, -8.28, 21.58], [2.98, -8.56, 24.63], [0.04, -10.83, 24.39], [-5.81, -6.57, 24.65], [-5.76, -4.75, 24.46], [-0.08, -8.21, 24.51], [0.3, -8.2, 27.27], [-5.99, -4.83, 27.53], [-0.09, -12.64, 27.03], [-0.02, -10.81, 27.1], [2.92, -8.65, 27.71], [2.41, -2.99, 50.64], [4.03, -7.28, 50.01], [3.86, -3.61, 49.95], [-3.22, -9.67, 49.91], [0.67, -5.05, 49.66], [-1.53, -3.36, 49.71], [0.64, -2.72, 49.44], [-1.35, -5.59, 49.2], [0.53, -8.72, 49.03], [7.44, -5.64, 49.1], [0.29, -12.62, 49.49], [-1.03, -8.03, 49.34], [4.43, -9.05, 49.04], [3.59, -5.33, 49.12], [2.04, -7.68, 49.07], [5.99, -6.73, 49.19], [-3.21, -6.88, 48.53], [-6.65, -7.64, 48.37], [-7.18, -5.88, 48.14], [-2.59, -2.64, 48.31], [1.74, -5.58, 48.24], [-2.66, -8.71, 48.4], [-1.83, -10.87, 47.88], [1.05, -10.16, 48.06], [1.49, -3.73, 47.51], [-2.45, -4.43, 47.47], [-0.91, -2.06, 47.44], [-0.03, -6.03, 47.36], [-5.56, -5.06, 47.32], [-4.29, -9.53, 47.28], [2.95, -9.01, 47.27], [5.08, -5.59, 47.18], [2.75, -2.4, 47.18], [-3.79, -5.72, 47.27], [2.84, -6.34, 46.81], [5.09, -8.14, 46.77], [-1.82, -8.52, 46.54], [-8.02, -5.99, 46.43], [-0.47, -4.04, 46.11], [-0.48, -10.47, 46.06], [-0.49, -7.29, 46.09], [-0.54, -0.83, 46.11], [0.86, -8.54, 45.75], [6.95, -6.02, 45.72], [-3.79, -6.35, 45.52], [-5.99, -8.15, 45.47], [-3.78, -8.86, 45.1], [-5.96, -5.66, 45.05], [5.04, -8.87, 45.08], [2.81, -5.65, 45.08], [4.55, -4.94, 45.05], [3.31, -9.6, 45.08], [-0.07, -2.09, 44.83], [-0.88, -5.98, 44.83], [-2.44, -3.69, 44.71], [1.49, -4.38, 44.71], [1.01, -10.82, 44.24], [-1.96, -10.16, 44.24], [6.12, -5.65, 44.01], [1.72, -2.42, 44.01], [1.72, -8.88, 44.01], [-2.68, -5.65, 44.01], [2.44, -6.93, 43.77], [5.41, -7.59, 43.77], [-2.91, -7.61, 43.31], [-6.84, -6.92, 43.31], [3.51, -2.75, 43.18], [-4.47, -5.32, 43.18], [7.68, -6.34, 42.98], [0.16, -8.19, 42.98], [-1.58, -2.42, 42.94], [0.62, -5.65, 42.94], [-1.58, -8.87, 42.96], [0.62, -12.12, 42.96], [-1.61, -4.94, 42.49], [0.66, -3.13, 42.49], [2.59, -9.22, 42.26], [5.25, -5.31, 42.26], [-4.88, -7.26, 41.87], [3.92, -7.26, 41.87], [-4.87, -4.03, 41.87], [3.92, -4.04, 41.87], [-3.53, -2.78, 41.49], [2.57, -5.3, 41.48], [0.65, -11.42, 41.24], [-1.6, -9.57, 41.24], [0.62, -8.88, 40.8], [7.22, -5.65, 40.8], [0.63, -2.42, 40.78], [-1.58, -5.66, 40.78], [0.15, -6.34, 40.76], [-1.11, -1.74, 40.76], [-4.46, -9.22, 40.56], [-5.29, -5.31, 40.56], [-6.85, -7.6, 40.43], [-2.9, -6.93, 40.43], [5.43, -6.92, 39.97], [2.41, -7.6, 39.97], [1.72, -5.65, 39.73], [-2.68, -8.88, 39.73], [-7.07, -5.65, 39.73], [-2.68, -2.42, 39.73], [-1.99, -4.37, 39.49], [1.03, -3.7, 39.49], [1.5, -10.15, 39.03], [-2.45, -10.83, 39.04], [-0.9, -8.54, 38.9], [-0.06, -12.45, 38.9], [3.29, -4.97, 38.71], [4.55, -9.56, 38.71], [2.82, -2.42, 38.67], [-3.78, -5.65, 38.67], [2.81, -8.88, 38.68], [5.03, -5.64, 38.68], [-6.0, -6.34, 38.22], [-3.75, -8.19, 38.22], [-1.83, -2.07, 37.98], [0.87, -6.01, 37.98], [-0.48, -10.49, 37.59], [-0.48, -4.03, 37.59], [-0.48, -0.81, 37.59], [-0.48, -7.26, 37.59], [0.85, -2.08, 37.2], [-1.81, -5.99, 37.2], [5.05, -6.36, 36.97], [2.79, -8.16, 36.97], [5.02, -8.88, 36.52], [2.82, -5.65, 36.52], [-3.77, -8.89, 36.5], [-5.98, -5.64, 36.5], [-4.24, -4.96, 36.48], [3.28, -3.11, 36.48], [-0.07, -8.55, 36.28], [7.91, -5.98, 36.28], [-2.44, -10.15, 36.15], [1.49, -10.84, 36.15], [1.01, -4.37, 35.69], [-1.96, -3.7, 35.69], [-2.68, -5.65, 35.46], [1.72, -8.88, 35.46], [1.72, -2.42, 35.46], [6.12, -5.65, 35.46], [-6.36, -6.93, 35.22], [-3.39, -7.59, 35.22], [5.88, -7.61, 34.76], [1.96, -6.92, 34.75], [3.51, -9.21, 34.63], [4.33, -5.32, 34.63], [-1.11, -6.38, 34.41], [0.16, -1.69, 34.41], [-1.47, -8.84, 34.47], [0.62, -12.11, 34.38], [-1.56, -2.4, 34.43], [0.61, -5.65, 34.41], [-1.62, -11.32, 34.0], [0.64, -9.55, 33.93], [2.54, -2.79, 33.76], [-3.55, -5.34, 33.7], [3.9, -7.29, 33.37], [-4.91, -7.2, 33.37], [3.81, -4.08, 33.38], [-4.85, -4.04, 33.34], [-4.07, -9.2, 32.39], [-6.21, -5.27, 32.95], [0.66, -4.9, 32.73], [-1.57, -3.14, 32.75], [0.6, -2.51, 32.24], [-1.53, -5.72, 32.13], [0.59, -8.82, 32.2], [7.18, -5.64, 32.33], [0.15, -12.65, 32.22], [-1.22, -8.29, 32.23], [4.36, -9.21, 32.1], [3.48, -5.35, 32.06], [1.96, -7.62, 31.98], [5.89, -6.92, 32.03], [-3.32, -6.94, 31.14], [-6.31, -7.57, 31.51], [-6.94, -5.66, 31.17], [-2.65, -2.47, 31.27], [1.71, -5.72, 31.18], [-2.6, -8.82, 30.82], [-2.15, -10.82, 31.07], [1.05, -10.02, 30.86], [1.78, -3.65, 30.58], [-2.49, -4.31, 30.57], [-0.83, -2.14, 30.45], [-0.03, -6.02, 30.47], [-5.48, -4.82, 30.16], [-4.25, -9.55, 29.68], [3.01, -8.78, 30.19], [4.95, -5.85, 30.28], [3.33, -2.68, 30.94], [-3.78, -5.52, 29.92], [2.85, -6.49, 29.8], [5.11, -8.14, 29.85], [-7.9, -6.08, 29.55], [-0.55, -10.74, 29.48], [-0.45, -0.88, 29.21], [6.83, -6.09, 28.87]], "relaxed_positions_A": [[0.0, -2.09, 6.96], [-2.93, -4.36, 6.96], [-0.01, -6.46, 6.99], [-0.0, -4.65, 7.1], [5.84, -8.28, 7.1], [5.86, -8.46, 9.87], [-0.0, -4.45, 9.87], [-2.94, -6.46, 9.78], [-2.94, -4.64, 9.78], [-0.01, -1.82, 9.78], [0.0, -2.01, 12.79], [-2.93, -4.45, 12.79], [0.0, -6.46, 12.79], [0.0, -4.63, 12.79], [5.86, -8.28, 12.79], [5.86, -8.46, 15.72], [0.0, -4.45, 15.72], [-2.93, -6.46, 15.72], [-2.93, -4.63, 15.72], [0.0, -1.82, 15.72], [0.0, -2.01, 18.65], [-2.93, -4.45, 18.65], [0.0, -6.46, 18.65], [0.0, -4.63, 18.65], [5.86, -8.28, 18.65], [5.86, -8.46, 21.58], [0.0, -4.45, 21.58], [-2.93, -6.46, 21.58], [-2.93, -4.63, 21.58], [0.0, -1.82, 21.58], [0.01, -2.06, 24.65], [-2.93, -4.47, 24.52], [-0.09, -6.38, 24.45], [-0.13, -4.58, 24.36], [5.77, -8.27, 24.57], [5.76, -8.49, 27.52], [-0.54, -4.34, 28.86], [-2.54, -7.29, 28.42], [-3.34, -5.7, 28.04], [-0.1, -1.59, 27.42], [-2.93, -8.55, 6.96], [2.93, -4.36, 6.96], [5.85, -6.46, 6.99], [5.86, -4.65, 7.1], [-5.89, -8.28, 7.1], [-5.87, -8.46, 9.87], [5.86, -4.45, 9.87], [2.93, -6.46, 9.78], [2.93, -4.64, 9.78], [-2.94, -8.28, 9.78], [-2.93, -8.46, 12.79], [2.93, -4.45, 12.79], [5.86, -6.46, 12.79], [5.86, -4.63, 12.79], [-5.86, -8.28, 12.79], [-5.86, -8.46, 15.72], [5.86, -4.45, 15.72], [2.93, -6.46, 15.72], [2.93, -4.63, 15.72], [-2.93, -8.28, 15.72], [-2.93, -8.46, 18.65], [2.93, -4.45, 18.65], [5.86, -6.46, 18.65], [5.86, -4.63, 18.65], [-5.86, -8.28, 18.65], [-5.86, -8.46, 21.58], [5.86, -4.45, 21.58], [2.93, -6.46, 21.58], [2.93, -4.63, 21.58], [-2.93, -8.28, 21.58], [-2.95, -8.47, 24.35], [2.86, -4.56, 24.55], [5.87, -6.44, 24.51], [5.95, -4.61, 24.39], [-5.78, -8.38, 24.83], [2.64, -2.57, 27.78], [5.85, -4.22, 27.16], [3.04, -6.7, 27.73], [3.38, -5.01, 27.09], [-1.63, -8.76, 29.06], [2.93, -8.55, 6.96], [0.0, -10.82, 6.96], [-5.87, -6.46, 6.99], [-5.87, -4.65, 7.1], [-0.02, -8.28, 7.1], [-0.0, -8.46, 9.87], [-5.86, -4.45, 9.87], [8.79, -6.46, 9.78], [-0.01, -11.09, 9.78], [2.92, -8.28, 9.78], [2.93, -8.46, 12.79], [0.0, -10.91, 12.79], [-5.86, -6.46, 12.79], [-5.86, -4.63, 12.79], [0.0, -8.28, 12.79], [0.0, -8.46, 15.72], [-5.86, -4.45, 15.72], [0.0, 0.0, 15.72], [0.0, -11.09, 15.72], [2.93, -8.28, 15.72], [2.93, -8.46, 18.65], [0.0, -10.91, 18.65], [-5.86, -6.46, 18.65], [-5.86, -4.63, 18.65], [0.0, -8.28, 18.65], [0.0, -8.46, 21.58], [-5.86, -4.45, 21.58], [0.0, 0.0, 21.58], [0.0, -11.09, 21.58], [2.93, -8.28, 21.58], [2.98, -8.53, 24.65], [0.05, -10.82, 24.39], [-5.81, -6.57, 24.63], [-5.76, -4.75, 24.46], [-0.09, -8.19, 24.49], [0.3, -8.2, 27.28], [-6.01, -4.86, 27.53], [-0.12, -12.66, 27.03], [-0.03, -10.82, 27.08], [2.92, -8.67, 27.67], [2.4, -2.98, 50.67], [4.03, -7.27, 50.05], [3.86, -3.6, 49.98], [-3.23, -9.66, 49.94], [0.67, -5.04, 49.69], [-1.53, -3.35, 49.74], [0.64, -2.71, 49.48], [-1.36, -5.58, 49.23], [0.53, -8.71, 49.06], [7.44, -5.63, 49.13], [0.29, -12.61, 49.52], [-1.03, -8.02, 49.38], [4.42, -9.04, 49.07], [3.58, -5.32, 49.15], [2.04, -7.67, 49.1], [5.99, -6.72, 49.22], [-3.21, -6.87, 48.56], [-6.65, -7.63, 48.41], [-7.19, -5.87, 48.17], [-2.59, -2.63, 48.34], [1.74, -5.57, 48.28], [-2.66, -8.71, 48.43], [-1.83, -10.86, 47.91], [1.05, -10.15, 48.09], [1.49, -3.72, 47.54], [-2.45, -4.42, 47.5], [-0.92, -2.05, 47.47], [-0.03, -6.02, 47.39], [-5.57, -5.05, 47.36], [-4.29, -9.52, 47.31], [2.95, -9.0, 47.3], [5.08, -5.58, 47.21], [2.75, -2.39, 47.21], [-3.79, -5.71, 47.31], [2.84, -6.33, 46.84], [5.09, -8.13, 46.8], [-1.83, -8.51, 46.57], [-8.02, -5.98, 46.47], [-0.48, -4.03, 46.15], [-0.49, -10.46, 46.1], [-0.5, -7.28, 46.12], [-0.54, -0.82, 46.14], [0.86, -8.53, 45.78], [6.94, -6.01, 45.75], [-3.79, -6.34, 45.55], [-5.99, -8.15, 45.5], [-3.78, -8.85, 45.14], [-5.96, -5.66, 45.08], [5.04, -8.86, 45.11], [2.81, -5.64, 45.11], [4.54, -4.93, 45.08], [3.31, -9.59, 45.11], [-0.07, -2.08, 44.86], [-0.89, -5.97, 44.86], [-2.44, -3.68, 44.74], [1.48, -4.37, 44.74], [1.01, -10.81, 44.27], [-1.97, -10.15, 44.27], [6.12, -5.64, 44.04], [1.72, -2.41, 44.04], [1.72, -8.87, 44.04], [-2.68, -5.64, 44.04], [2.43, -6.92, 43.8], [5.4, -7.58, 43.81], [-2.91, -7.6, 43.34], [-6.84, -6.91, 43.34], [3.51, -2.74, 43.21], [-4.47, -5.31, 43.22], [7.68, -6.33, 43.01], [0.15, -8.18, 43.01], [-1.58, -2.41, 42.97], [0.62, -5.64, 42.97], [-1.58, -8.86, 42.99], [0.62, -12.11, 42.99], [-1.61, -4.93, 42.52], [0.65, -3.12, 42.52], [2.59, -9.21, 42.29], [5.24, -5.3, 42.29], [-4.88, -7.25, 41.9], [3.92, -7.25, 41.9], [-4.87, -4.02, 41.9], [3.91, -4.03, 41.9], [-3.53, -2.77, 41.52], [2.57, -5.29, 41.52], [0.64, -11.41, 41.28], [-1.6, -9.56, 41.28], [0.62, -8.87, 40.83], [7.22, -5.64, 40.83], [0.62, -2.41, 40.82], [-1.59, -5.65, 40.81], [0.15, -6.33, 40.79], [-1.11, -1.73, 40.79], [-4.46, -9.21, 40.59], [-5.3, -5.3, 40.59], [-6.86, -7.59, 40.46], [-2.9, -6.92, 40.46], [5.42, -6.92, 40.0], [2.41, -7.59, 40.0], [1.72, -5.64, 39.76], [-2.68, -8.87, 39.76], [-7.08, -5.64, 39.76], [-2.68, -2.41, 39.76], [-1.99, -4.36, 39.52], [1.02, -3.69, 39.52], [1.49, -10.14, 39.06], [-2.46, -10.82, 39.07], [-0.9, -8.53, 38.93], [-0.06, -12.44, 38.93], [3.29, -4.96, 38.74], [4.55, -9.55, 38.74], [2.82, -2.41, 38.7], [-3.78, -5.64, 38.7], [2.81, -8.87, 38.71], [5.02, -5.63, 38.71], [-6.0, -6.33, 38.25], [-3.76, -8.18, 38.25], [-1.83, -2.06, 38.01], [0.87, -6.0, 38.01], [-0.48, -10.48, 37.63], [-0.48, -4.02, 37.62], [-0.48, -0.8, 37.62], [-0.48, -7.25, 37.62], [0.85, -2.07, 37.24], [-1.81, -5.98, 37.24], [5.05, -6.35, 37.0], [2.79, -8.15, 37.0], [5.01, -8.87, 36.55], [2.82, -5.64, 36.56], [-3.78, -8.88, 36.54], [-5.98, -5.63, 36.53], [-4.24, -4.95, 36.52], [3.28, -3.1, 36.51], [-0.07, -8.54, 36.31], [7.91, -5.97, 36.31], [-2.44, -10.14, 36.19], [1.48, -10.83, 36.18], [1.01, -4.36, 35.72], [-1.97, -3.69, 35.72], [-2.68, -5.64, 35.49], [1.72, -8.87, 35.49], [1.72, -2.41, 35.49], [6.12, -5.64, 35.49], [-6.36, -6.92, 35.25], [-3.39, -7.58, 35.25], [5.88, -7.6, 34.79], [1.95, -6.91, 34.79], [3.51, -9.2, 34.66], [4.33, -5.31, 34.66], [-1.11, -6.36, 34.44], [0.16, -1.68, 34.45], [-1.48, -8.82, 34.47], [0.61, -12.1, 34.39], [-1.57, -2.39, 34.45], [0.61, -5.64, 34.43], [-1.64, -11.33, 34.01], [0.66, -9.54, 33.95], [2.54, -2.78, 33.79], [-3.55, -5.31, 33.74], [3.89, -7.28, 33.37], [-4.91, -7.19, 33.39], [3.81, -4.08, 33.4], [-4.86, -4.03, 33.36], [-4.07, -9.19, 32.41], [-6.22, -5.25, 32.96], [0.67, -4.88, 32.76], [-1.59, -3.12, 32.77], [0.6, -2.5, 32.25], [-1.54, -5.69, 32.15], [0.6, -8.82, 32.22], [7.15, -5.63, 32.33], [0.13, -12.65, 32.2], [-1.21, -8.29, 32.22], [4.36, -9.21, 32.11], [3.48, -5.32, 32.06], [1.95, -7.6, 31.98], [5.88, -6.92, 32.01], [-3.32, -6.93, 31.14], [-6.31, -7.56, 31.52], [-6.94, -5.67, 31.17], [-2.66, -2.45, 31.27], [1.7, -5.69, 31.18], [-2.59, -8.81, 30.81], [-2.16, -10.81, 31.08], [1.07, -10.05, 30.91], [1.8, -3.64, 30.58], [-2.51, -4.28, 30.58], [-0.84, -2.15, 30.45], [-0.03, -5.96, 30.48], [-5.48, -4.83, 30.16], [-4.24, -9.5, 29.68], [3.0, -8.78, 30.17], [4.92, -5.82, 30.23], [3.35, -2.67, 30.96], [-3.77, -5.5, 29.93], [2.8, -6.48, 29.78], [5.1, -8.12, 29.84], [-7.85, -6.12, 29.53], [-0.53, -10.74, 29.5], [-0.44, -0.89, 29.21], [6.86, -6.11, 28.86]], "largest_force_eV_per_A": 0.023}, "notes_on_the_results": {"warnings": ["Gd₃Ga₅O₁₂'s bare levels, and so the dipole, are those of its partly filled plane, and may be far from a real surface's. So may the line-up, where the crystals hardly bond.", "The joined cell has rearranged, moving an atom of N in Ba₂ZnN₂ by 2.1 Å, and another search could end elsewhere.", "The crystals have begun to react or mix, and the values include that. These atoms have lost at least half of their shortest bonds to their own crystal, and are bonded to the other: 1 Ba of Ba₂ZnN₂ (from N to O)."]}, "run_times": ["structure search with the learned potential PET-MAD and D3 (320 atoms): 1,402 s on 16 vCPUs (AMD EPYC).", "r²SCAN+rVV10 potentials and edges of a bulk crystal in our DFT code (5 atoms): 5 s on 16 vCPUs (AMD EPYC).", "HSE06 band edges of a bulk crystal in our DFT code (5 atoms): 9 s on 16 vCPUs (Intel Xeon).", "r²SCAN+rVV10 potentials and edges of a bulk crystal in our DFT code (80 atoms): 51 s on 16 vCPUs (Intel Xeon).", "HSE06 band edges of a bulk crystal in our DFT code (80 atoms): 494 s on 60 vCPUs (AMD EPYC).", "r²SCAN+rVV10 relaxation of a slab in our DFT code (320 atoms): 3,712 s on 60 vCPUs (AMD EPYC).", "r²SCAN+rVV10 single point of a slab in our DFT code (320 atoms): 792 s on 60 vCPUs (AMD EPYC).", "r²SCAN+rVV10 relaxation of a slab in our DFT code (120 atoms): 135 s on 16 vCPUs (AMD EPYC).", "r²SCAN+rVV10 single point of a slab in our DFT code (120 atoms): 59 s on 16 vCPUs (AMD EPYC).", "r²SCAN+rVV10 relaxation of a slab in our DFT code (200 atoms): 2,116 s on 16 vCPUs (AMD EPYC).", "r²SCAN+rVV10 single point of a slab in our DFT code (200 atoms): 719 s on 16 vCPUs (AMD EPYC)."]}